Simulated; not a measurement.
{"series": "Adsorption of SiMe3(NMe2) on amorphous HfO₂", "what_changes": "how the surface is ended", "about": "These values are gathered from the members' own records, and the series may have further members that aren't given here. A pair of members is compared in the methods that have both. The methods disagree on it if two put it in opposite orders, each by more than any stated margin, and it's otherwise too close to tell if one is within that margin. Signs are counted likewise. A percentage is null where the mean size is within the margin. Agreement between methods doesn't show that they're right.", "quantities": [{"quantity": "adsorption energy, in eV", "methods_and_checks": ["Plane-wave PAW DFT, with one adsorbate in a periodic slab's cell. A learned potential proposed the poses, r²SCAN+rVV10 relaxed the best, and the other functionals took its lowest structure, which they relaxed again on metals and left as it was elsewhere, so another form may be lower in them. Each value is for the lowest structure found in which the adsorbate stays whole, counted from the clean slab and the free adsorbate, and is negative for binding. A member that reacted in every start, or in effect in its lowest structure, is missing. Reactions weren't searched for and no barrier was calculated, so a member with no remark on a lower product may be only metastable too. Members can also differ in their cell, as each one's coverage shows, and unlike surfaces in their slab's thickness and in how fully they're ended."], "members": [{"member": "bare amorphous HfO₂", "note": "0.8 per nm²; N bonded to the surface's Hf at 2.37 Å; its class is unchecked against measurements", "r²SCAN+rVV10": -1.8, "rev-vdW-DF2": -1.54, "RPBE-D3": -1.56, "HSE06-D3": -1.94, "ωB97M-V": -1.91}, {"member": "amorphous HfO₂ with 6.7 F per nm²", "note": "0.8 per nm²; N bonded to the surface's Hf at 2.53 Å, reaching below the outermost atoms; counted from a metastable form of the clean slab; its class is unchecked against measurements", "r²SCAN+rVV10": -1.56, "rev-vdW-DF2": -1.28, "RPBE-D3": -1.43, "HSE06-D3": -1.67, "ωB97M-V": -1.67}, {"member": "amorphous HfO₂ with 6.7 OH per nm²", "note": "0.8 per nm²; N bonded to the surface's Hf at 2.67 Å, reaching below the outermost atoms; its class is unchecked against measurements", "r²SCAN+rVV10": -1.18, "rev-vdW-DF2": -0.92, "RPBE-D3": -1.08, "HSE06-D3": -1.29, "ωB97M-V": -1.32}], "agreement": {"margin": 0.05, "all methods": {"on_each_member's_sign": {"agree": 3, "disagree": 0}, "on_each_pair's_order": {"agree": 3, "disagree": 0}}, "rev-vdW-DF2 against r²SCAN+rVV10": {"on_each_member's_sign": {"agree": 3, "disagree": 0}, "on_each_pair's_order": {"agree": 3, "disagree": 0}, "mean_difference": 0.267, "mean_absolute_difference_as_percent_of_the_mean_size": 17.6, "mean_absolute_difference_in_changes_between_members_as_percent_of_their_mean_size": 3.2}, "RPBE-D3 against r²SCAN+rVV10": {"on_each_member's_sign": {"agree": 3, "disagree": 0}, "on_each_pair's_order": {"agree": 3, "disagree": 0}, "mean_difference": 0.157, "mean_absolute_difference_as_percent_of_the_mean_size": 10.4, "mean_absolute_difference_in_changes_between_members_as_percent_of_their_mean_size": 22.6}, "HSE06-D3 against r²SCAN+rVV10": {"on_each_member's_sign": {"agree": 3, "disagree": 0}, "on_each_pair's_order": {"agree": 3, "disagree": 0}, "mean_difference": -0.12, "mean_absolute_difference_as_percent_of_the_mean_size": 7.9, "mean_absolute_difference_in_changes_between_members_as_percent_of_their_mean_size": 4.8}, "ωB97M-V against r²SCAN+rVV10": {"on_each_member's_sign": {"agree": 3, "disagree": 0}, "on_each_pair's_order": {"agree": 3, "disagree": 0}, "mean_difference": -0.12, "mean_absolute_difference_as_percent_of_the_mean_size": 7.9, "mean_absolute_difference_in_changes_between_members_as_percent_of_their_mean_size": 4.8}}}]}